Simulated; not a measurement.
{"formula": "Ag2PdF8", "space_group": "P2_1/c", "property": "magnetic ground state among collinear orders", "method": {"name": "r²SCAN", "program": "dft", "known_error": "On insulators without a U in our tests, it told rightly whether a magnet has a net moment or is an antiferromagnet in 124 of 135, missed measured ordered moments by 0.4 μB on average, and gave an order to 9 of 22 that really have none. Its competing phases and elements may have used any of our builds. Put on one zero, their energies agreed within 0.13 meV per atom in nine of ten, but about one magnetic run in fifty ended in another state."}, "notes": ["The moments are spins alone, and a site's is that within a sphere whose radius is about 0.4 of its atom's shortest bond.", "A label such as F1 counts that element's sites, in the structure's order."], "caution": "Some of these results are doubtful; see the notes after them.", "values": {"magnetic_order": "ferromagnetic", "kind_of_order_is_decided_in_this_method": true, "net_moment_μB_per_formula_unit": 2.0, "magnetisation_T": 0.17, "site_moments_μB": {"Ag": 0.53, "Pd": 0.06, "F1": 0.06, "F2": 0.05, "F3": 0.21, "F4": 0.07}, "list_of_orders": [{"order": "parallel spins", "energy_meV_per_magnetic_atom": 0}, {"order": "spins opposed in none of the Ag–Ag pairs at 3.69 Å, none at 3.82 Å, none at 4.51 Å and all at 4.97 Å", "energy_meV_per_magnetic_atom": 2.3}, {"order": "spins opposed in none of the Ag–Ag pairs at 3.69 Å, half at 3.82 Å, half at 4.51 Å and 1/4 at 4.97 Å", "energy_meV_per_magnetic_atom": 2.8}, {"order": "spins opposed in none of the Ag–Ag pairs at 3.69 Å, all at 3.82 Å, all at 4.51 Å and none at 4.97 Å", "energy_meV_per_magnetic_atom": 4.2}, {"order": "spins opposed in all of the Ag–Ag pairs at 3.69 Å, none at 3.82 Å, all at 4.51 Å and none at 4.97 Å", "energy_meV_per_magnetic_atom": 9.7}]}, "structure": {"cell": {"a": 4.508, "b": 11.695, "c": 6.831, "beta": 128.94}, "sites": [["Ag", "4e", 0.2748, 0.1902, 0.5341], ["Pd", "2a", 0, 0, 0], ["F", "4e", 0.0768, 0.5995, 0.3108], ["F", "4e", 0.0948, 0.13, 0.8719], ["F", "4e", 0.4008, 0.7233, 0.1366], ["F", "4e", 0.5231, 0.521, 0.7914]], "relaxed_in": "r²SCAN", "starting_structure": "a guess, made by putting other elements into another crystal's structure, and relaxing or resizing it with learned potentials"}, "ground_state": {"method": "r²SCAN", "program": "dft", "energy_above_hull_meV_per_atom": 32}, "notes_on_the_results": {"notes": ["By their coarse meshes of k-points, the list's energies can be several meV off.", "This is the lowest state found from 21 collinear starts. The list's distances and energies, per Ag, are from rougher runs with fewer k-points, on the structure relaxed from parallel spins. With the full k-points, and relaxed only where that promised a gain, the best other state lies 2.3 meV per Ag higher. The list leaves out further states, from +5.5 up.", "Without a U, the gap in r²SCAN of a compound with moments on an open d shell can be several times too narrow."]}}